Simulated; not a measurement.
{"series": "Adsorption of H2S on hexagonal La₂O₃(0001)", "what_changes": "how the surface is ended", "about": "These values are gathered from the members' own records, and the series may have further members that aren't given here. A pair of members is compared in the methods that have both. The methods disagree on it if two put it in opposite orders, each by more than any stated margin, and it's otherwise too close to tell if one is within that margin. Signs are counted likewise. A percentage is null where the mean size is within the margin. Agreement between methods doesn't show that they're right.", "quantities": [{"quantity": "adsorption energy, in eV", "methods_and_checks": ["Plane-wave PAW DFT, with one adsorbate in a periodic slab's cell. A learned potential proposed the poses, r²SCAN+rVV10 relaxed the best, and the other functionals took its lowest structure, which they relaxed again on metals and left as it was elsewhere, so another form may be lower in them. Each value is for the lowest structure found in which the adsorbate stays whole, counted from the clean slab and the free adsorbate, and is negative for binding. A member that reacted in every start, or in effect in its lowest structure, is missing. Reactions weren't searched for and no barrier was calculated, so a member with no remark on a lower product may be only metastable too. Members can also differ in their cell, as each one's coverage shows, and unlike surfaces in their slab's thickness and in how fully they're ended."], "members": [{"member": "bare hexagonal La₂O₃(0001)", "note": "0.8 per nm²; S bonded to the surface's La at 3.30 Å, hydrogen-bonded; the search also met a lower product of a reaction, at -1.29 eV in r²SCAN+rVV10; its class is unchecked against measurements", "r²SCAN+rVV10": -0.45, "rev-vdW-DF2": -0.37, "RPBE-D3": -0.36, "HSE06-D3": -0.54, "ωB97M-V": -0.38}, {"member": "fluorinated hexagonal La₂O₃(0001), with 15.0 F per nm²", "note": "0.8 per nm²; S bonded to the surface's La at 3.18 Å; counted from a metastable form of the clean slab; its class is unchecked against measurements", "r²SCAN+rVV10": -0.52, "rev-vdW-DF2": -0.45, "RPBE-D3": -0.41, "HSE06-D3": -0.55, "ωB97M-V": -0.51}, {"member": "hydroxylated hexagonal La₂O₃(0001), with 10.0 OH per nm²", "note": "0.8 per nm²; S partly bonded to the surface's La at 3.58 Å, hydrogen-bonded; counted from a metastable form of the clean slab; the search also met a lower product of a reaction, at -1.32 eV in r²SCAN+rVV10; its class is unchecked against measurements", "r²SCAN+rVV10": -0.54, "rev-vdW-DF2": -0.46, "RPBE-D3": -0.43, "HSE06-D3": -0.61, "ωB97M-V": -0.43}], "agreement": {"margin": 0.05, "all methods": {"on_each_member's_sign": {"agree": 3, "disagree": 0}, "on_each_pair's_order": {"agree": 0, "disagree": 1, "too_close_to_tell": 2}}, "rev-vdW-DF2 against r²SCAN+rVV10": {"on_each_member's_sign": {"agree": 3, "disagree": 0}, "on_each_pair's_order": {"agree": 2, "disagree": 0, "too_close_to_tell": 1}, "mean_difference": 0.0767, "mean_absolute_difference_as_percent_of_the_mean_size": 15.2, "mean_absolute_difference_in_changes_between_members_as_percent_of_their_mean_size": 11.1}, "RPBE-D3 against r²SCAN+rVV10": {"on_each_member's_sign": {"agree": 3, "disagree": 0}, "on_each_pair's_order": {"agree": 1, "disagree": 0, "too_close_to_tell": 2}, "mean_difference": 0.103, "mean_absolute_difference_as_percent_of_the_mean_size": 20.5, "mean_absolute_difference_in_changes_between_members_as_percent_of_their_mean_size": 22.2}, "HSE06-D3 against r²SCAN+rVV10": {"on_each_member's_sign": {"agree": 3, "disagree": 0}, "on_each_pair's_order": {"agree": 1, "disagree": 0, "too_close_to_tell": 2}, "mean_difference": -0.0633, "mean_absolute_difference_as_percent_of_the_mean_size": 12.6, "mean_absolute_difference_in_changes_between_members_as_percent_of_their_mean_size": 66.7}, "ωB97M-V against r²SCAN+rVV10": {"on_each_member's_sign": {"agree": 3, "disagree": 0}, "on_each_pair's_order": {"agree": 1, "disagree": 0, "too_close_to_tell": 2}, "mean_difference": 0.0633, "mean_absolute_difference_as_percent_of_the_mean_size": 12.6, "mean_absolute_difference_in_changes_between_members_as_percent_of_their_mean_size": 111.1}}}]}